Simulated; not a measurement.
{"subject": "Segregation of Pb to the Σ9 (221)[1-10] symmetric tilt boundary of Au (fcc)", "series": ["Guests at the Σ9 (221)[1-10] symmetric tilt boundary of Au (fcc), in which the guest changes", "Pb at the grain boundaries of Au (fcc), in which the boundary changes", "Pb at the Σ9 (221)[1-10] symmetric tilt boundary of fcc metals, in which the host changes"], "method": "Plane-wave PAW r²SCAN, at a cutoff of 420 eV, with no spin–orbit coupling, zero-point energy or entropy. The periodic cell has 114 sites and one guest for every 0.77 nm² of the boundary, 8.7 Å from its images. Its size is fixed, and its second boundary, whose atoms are held, is 13.4 Å away. The learned potential PET-MAD proposed forms at the boundary from 21 starts. r²SCAN relaxed 6 of those forms, mostly the likeliest to be lowest. The perfect crystal, in a cell of 108 sites, was searched likewise. The starts had the guest both on sites and in holes, and an atom that it replaces goes to the perfect crystal. A guest beside a vacancy wasn't tried, and a large one may lie lower there. Relaxations ran to 0.015 eV/Å, looser than the program's default, on 5 k-points with a Gaussian smearing of 0.25 eV. Each energy is a single point on 28 k-points, at a smearing of 0.15 eV, with a search for lower electronic states, extrapolated to no smearing. In those the program solves a few k-points and interpolates to the rest, which isn't its default, and the search's trials take a coarser mesh. The other cells' meshes are about as dense. The other methods are such single points on r²SCAN's lowest structures, scaled to their own volume of Au: PBEsol (330 eV, lengths × 0.9893) and RPBE (330 eV, lengths × 1.0183). Neighbours are an element's atoms up to 1.25 times as far as its nearest. A segregation energy is a form's energy less that of the guest's lowest form in the perfect crystal, so a negative one means that the boundary binds it. Whether the guest would dissolve or precipitate isn't tested.", "known_errors": "In our tests on 14 cases in metals, twice the area moved the lowest segregation energy by 0.04 eV on average (6% of the mean size, and at most 0.20 eV), and the change in the work of separation by 0.05 eV on average (5% of the mean size, and at most 0.39 eV). Harder searches on other potentials found a form over 0.05 eV lower, in the bulk or at the boundary, in none of 40 random cases, and on the faces in 1 of 40.", "lab_check": "This sort missed its lab check, of segregation energies in metals. Differences between guests' enthalpies in one metal were off by 0.43 eV, or 139% of their measured size. The median of three of our higher-energy boundaries stood for a polycrystal. Ours is the lowest site's energy at 0 K, while a measurement is made hot, and averages over many sites.", "clean_boundary": {"method": "r²SCAN", "crystal": "fcc", "sigma": 9, "disorientation_deg": 38.94, "energy_J_m2": 0.301, "excess_volume_A": 0.35, "work_of_separation_J_m2": 1.64, "roomiest_hole_radius_A": 2.25, "roomiest_hole_radius_in_the_bulk_A": 2.06, "repeat_in_coincidence_cells": 1, "found_by": "A search of 3,316 trials on interatomic potentials, ranked by the learned PET-MAD, varied the grains' slide, the boundary's number of atoms and its repeat, at the crystal's composition. r²SCAN relaxed the lowest candidates, and this is the lowest of those that ended soundly, or the simplest that ties with it."}, "in_the_perfect_crystal": [{"form": "in place of Au", "r²SCAN": {"site_without_the_guest": {"neighbours": "12 Au at a mean 2.92 Å", "Voronoi_volume_A3": 17.5}, "guest_to_neighbours_A": {"Au": [2.99, 2.99, 2.99, 2.99, 2.99, 2.99, 2.99, 2.99, 2.99, 2.99, 3.0, 3.0]}, "guest_Voronoi_volume_A3": 19.0, "largest_move_of_the_host_A": 0.08, "guest_Bader_charge_e": 0.73}}], "at_the_boundary": [{"form": "in place of Au, 1.3 Å from the plane (the roomiest site)", "such_places_per_nm2": 7.84, "r²SCAN": {"site_without_the_guest": {"neighbours": "10 Au at a mean 2.89 Å", "Voronoi_volume_A3": 19.1}, "guest_off_that_site_A": 0.45, "guest_to_neighbours_A": {"Au": [2.79, 2.91, 2.92, 2.97, 2.98, 3.13, 3.13, 3.18, 3.19, 3.21, 3.23]}, "guest_Voronoi_volume_A3": 21.1, "largest_move_of_the_host_A": 0.29, "guest_Bader_charge_e": 0.79, "segregation_energy_eV": -0.53}}, {"form": "in place of Au, 2.5 Å from the plane", "such_places_per_nm2": 7.84, "r²SCAN": {"site_without_the_guest": {"neighbours": "11 Au at a mean 2.91 Å", "Voronoi_volume_A3": 18.6}, "guest_off_that_site_A": 0.32, "guest_to_neighbours_A": {"Au": [2.87, 2.88, 2.89, 2.9, 2.96, 2.96, 3.14, 3.14, 3.18, 3.19, 3.26]}, "guest_Voronoi_volume_A3": 20.6, "largest_move_of_the_host_A": 0.21, "guest_Bader_charge_e": 0.76, "segregation_energy_eV": -0.38}}, {"form": "in place of Au, 1.8 Å from the plane", "such_places_per_nm2": 7.84, "r²SCAN": {"site_without_the_guest": {"neighbours": "11 Au at a mean 2.91 Å", "Voronoi_volume_A3": 18.5}, "guest_off_that_site_A": 0.34, "guest_to_neighbours_A": {"Au": [2.89, 2.89, 2.9, 2.91, 2.97, 2.97, 3.13, 3.13, 3.18, 3.24, 3.29, 3.29]}, "guest_Voronoi_volume_A3": 20.6, "largest_move_of_the_host_A": 0.27, "guest_Bader_charge_e": 0.76, "segregation_energy_eV": -0.34}}, {"form": "in place of Au, 0.6 Å from the plane", "such_places_per_nm2": 7.84, "r²SCAN": {"site_without_the_guest": {"neighbours": "10 Au at a mean 2.86 Å", "Voronoi_volume_A3": 18.3}, "guest_to_neighbours_A": {"Au": [2.84, 2.94, 2.94, 2.95, 2.96, 2.96, 2.97, 2.97, 2.97, 3.01]}, "guest_Voronoi_volume_A3": 20.2, "largest_move_of_the_host_A": 0.19, "guest_Bader_charge_e": 0.74, "segregation_energy_eV": -0.32}}, {"form": "in place of Au, 4.0 Å from the plane", "such_places_per_nm2": 7.84, "r²SCAN": {"site_without_the_guest": {"neighbours": "12 Au at a mean 2.93 Å", "Voronoi_volume_A3": 17.7}, "guest_to_neighbours_A": {"Au": [2.92, 2.96, 2.96, 2.97, 2.97, 3.04, 3.04, 3.08, 3.09, 3.09, 3.12, 3.13]}, "guest_Voronoi_volume_A3": 19.6, "largest_move_of_the_host_A": 0.31, "guest_Bader_charge_e": 0.76, "segregation_energy_eV": -0.2}}, {"form": "in place of Au, 3.3 Å from the plane (the tightest site)", "such_places_per_nm2": 7.84, "r²SCAN": {"site_without_the_guest": {"neighbours": "12 Au at a mean 2.92 Å", "Voronoi_volume_A3": 17.5}, "guest_to_neighbours_A": {"Au": [2.9, 2.95, 2.95, 2.95, 2.96, 3.02, 3.02, 3.02, 3.03, 3.03, 3.08, 3.09]}, "guest_Voronoi_volume_A3": 19.1, "largest_move_of_the_host_A": 0.25, "guest_Bader_charge_e": 0.74, "segregation_energy_eV": -0.06}}], "lowest_form": {"segregation_energy_eV": {"r²SCAN": -0.53, "PBEsol": -0.61, "RPBE": -0.45}, "agreement": "The methods agree on the sign. In r²SCAN, PBEsol and RPBE the boundary binds the guest. They span 0.16 eV, or 26% of the largest."}, "cohesion": {"method": "The cell is parted at the weakest cut that was found for the clean boundary (others may be as weak) by 13 Å of vacuum, with a dipole correction, and relaxed. The change in the work of separation is the guest's energy on the faces less that in its lowest form at the boundary (Rice and Wang's measure), so a positive one strengthens it and a negative one embrittles it. This is ideal brittle parting, with no plasticity, and it matters only as far as the guest gathers there. r²SCAN relaxed 3 of the potential's forms on the faces.", "lab_check": "This sort passed its lab check, of the sign of a guest's effect on cohesion in metals. Most of those measurements are loose, and the size of the change is unchecked.", "with_the_guest_in_its_lowest_form_on_or_just_under_either_face": {"form": "in place of Au, 0.5 Å beyond the outermost plane of a face", "r²SCAN": {"site_without_the_guest": {"neighbours": "7 Au at a mean 2.83 Å"}, "guest_off_that_site_A": 0.53, "guest_to_neighbours_A": {"Au": [3.01, 3.01, 3.01, 3.02, 3.04, 3.05, 3.14]}, "largest_move_of_the_host_A": 0.17, "guest_Bader_charge_e": 0.69, "change_in_work_function_eV": -0.39, "segregation_energy_eV": -1.49}, "change_in_work_of_separation_eV_per_guest": {"r²SCAN": -0.96, "PBEsol": -0.97, "RPBE": -0.72}, "at_this_coverage": {"r²SCAN": {"J_m2": -0.2, "percent_of_the_clean_work": -12.3}}, "agreement": "The methods agree on the sign. In r²SCAN, PBEsol and RPBE it lowers the work of separation of the boundary. They span 0.25 eV, or 26% of the largest."}, "with_the_guest_left_where_that_cut_finds_it": {"form": "in place of Au, 0.6 Å beyond the outermost plane of a face", "r²SCAN": {"site_without_the_guest": {"neighbours": "9 Au at a mean 2.90 Å"}, "guest_off_that_site_A": 1.04, "guest_to_neighbours_A": {"Au": [2.97, 2.97, 2.98, 2.99, 3.11, 3.11]}, "largest_move_of_the_host_A": 0.12, "guest_Bader_charge_e": 0.73, "change_in_work_function_eV": -0.51, "segregation_energy_eV": -1.23}, "change_in_work_of_separation_eV_per_guest": {"r²SCAN": -0.71, "PBEsol": -0.64, "RPBE": -0.53}, "at_this_coverage": {"r²SCAN": {"J_m2": -0.15, "percent_of_the_clean_work": -9.1}}, "agreement": "The methods agree on the sign. In r²SCAN, PBEsol and RPBE it lowers the work of this parting, which isn't the easiest. They span 0.18 eV, or 25% of the largest."}}, "structure": {"about": "The lowest form at the boundary, relaxed in r²SCAN, in Å, from the guest outwards. The boundary is normal to z.", "cell": [[8.749, 0.0, 0.0], [0.0, 8.749, 0.0], [0.0, 0.0, 26.813]], "atoms": "Pb 0.00 0.00 0.00; Au 0.00 -2.35 1.50; Au -1.54 2.46 0.20; Au 1.54 2.47 0.21; Au 2.95 -0.08 -0.40; Au -2.95 -0.09 -0.40; Au -1.47 -2.58 -0.98; Au 1.48 -2.58 -0.99; Au -1.46 1.39 -2.46; Au 1.47 1.40 -2.46; Au 0.00 1.79 2.66; Au 0.01 -1.05 -3.06; Au -1.44 -0.60 3.35; Au 1.45 -0.59 3.35; Au -2.91 -2.15 1.45; Au 2.91 -2.15 1.45; Au 0.00 3.85 -1.71; Au -2.92 1.74 2.65; Au 2.93 1.73 2.65; Au -2.89 -1.07 -3.11; Au 2.91 -1.07 -3.11; Au 4.37 2.32 0.21; Au -1.50 4.20 2.26; Au 1.51 4.21 2.27; Au -4.37 -2.56 -0.98; Au -2.94 3.85 -1.76; Au 2.95 3.86 -1.76; Au -4.37 1.39 -2.50; Au 0.01 -3.04 4.26; Au 0.01 2.84 -4.49; Au -1.44 -3.47 -3.79; Au 1.45 -3.47 -3.79; Au -1.44 0.39 -5.17; Au 1.47 0.39 -5.17; Au 0.01 0.82 5.47; Au -4.37 -0.60 3.35; Au -2.92 -3.00 4.21; Au 2.93 -3.00 4.21; Au -1.45 3.23 4.90; Au 1.48 3.23 4.90; Au -2.91 2.85 -4.52; Au 2.93 2.85 -4.52; Au 0.01 -2.03 -5.86; Au -2.90 0.82 5.45; Au 2.93 0.82 5.45; Au -4.37 4.24 2.17; Au -1.45 -1.57 6.22; Au 1.47 -1.57 6.22; Au -4.37 -3.46 -3.81; Au -4.36 0.38 -5.18; Au -2.90 -2.03 -5.86; Au 2.92 -2.03 -5.86; Au -4.36 3.25 4.85; Au 0.02 1.81 -7.22; Au -4.36 -1.56 6.21; Au -1.44 4.27 -6.54; Au 1.47 4.27 -6.54; Au -2.90 1.80 -7.23; Au 2.94 1.80 -7.22; Au 0.02 -4.03 6.94; Au -1.44 2.28 7.59; Au 1.48 2.28 7.59; Au -1.43 -0.60 -7.95; Au 1.48 -0.60 -7.95; Au 0.02 -0.15 8.25; Au -2.90 -4.03 6.91; Au 2.94 -4.03 6.91; Au -2.90 -0.14 8.25; Au 2.94 -0.14 8.25; Au -4.36 4.28 -6.56; Au -4.36 2.28 7.56; Au -4.35 -0.60 -7.95; Au 0.02 -3.03 -8.58; Au -1.44 -2.60 8.95; Au 1.48 -2.60 8.95; Au -2.89 -3.02 -8.58; Au 2.94 -3.02 -8.58; Au -1.43 3.24 -9.23; Au 1.49 3.24 -9.23; Au 0.03 0.79 -10.05; Au -4.35 -2.59 8.95; Au 0.02 3.74 9.68; Au -1.44 1.33 10.30; Au -2.88 0.79 -10.05; Au 1.48 1.33 10.30; Au 2.95 0.79 -10.05; Au -4.35 3.24 -9.23; Au -2.89 3.74 9.67; Au 2.94 3.74 9.67; Au -1.42 -1.56 -10.73; Au 1.49 -1.56 -10.73; Au 0.03 -1.14 10.95; Au -4.35 1.33 10.29; Au -2.89 -1.14 10.95; Au 2.94 -1.14 10.95; Au -4.34 -1.56 -10.73; Au 0.03 -4.01 -11.28; Au -1.42 2.36 -11.93; Au 1.49 2.36 -11.93; Au -2.88 -4.01 -11.28; Au 2.95 -4.01 -11.28; Au -1.43 -3.59 11.77; Au 1.49 -3.59 11.77; Au 0.03 2.81 12.45; Au -4.34 2.36 -11.93; Au -4.34 -3.59 11.77; Au -1.42 0.36 13.00; Au -2.88 2.81 12.45; Au 1.49 0.36 13.00; Au 2.95 2.81 12.45; Au 0.03 -2.01 -13.16; Au -2.88 -2.01 -13.16; Au 2.95 -2.01 -13.16; Au -4.34 0.36 13.00"}, "run_times": ["relaxations with the learned potential PET-MAD, which propose the guest's sites, 3 runs (108 to 114 atoms): 100 to 151 s each on 16 vCPUs (AMD EPYC).", "r²SCAN relaxation, 12 runs (108 to 114 atoms): 86 to 255 s each on 8 vCPUs (AMD EPYC).", "r²SCAN single point, with a search for lower electronic states, in the DFT code, 9 runs (108 to 115 atoms): 34 to 50 s each on one H200.", "r²SCAN single point, with a search for lower electronic states, in the DFT code, 3 runs (108 to 114 atoms): 38 to 51 s each on one H100.", "PBEsol stresses of the perfect crystal, for its lattice, in the DFT code (1 atoms): 5 s on 16 vCPUs (AMD EPYC).", "PBEsol single point, with a search for lower electronic states, in the DFT code, 7 runs (108 to 114 atoms): 21 to 27 s each on one H200.", "RPBE stresses of the perfect crystal, for its lattice, in the DFT code (1 atoms): 8 s on 16 vCPUs (AMD EPYC).", "RPBE single point, with a search for lower electronic states, in the DFT code, 2 runs (108 atoms): 15 to 17 s each on one H100.", "r²SCAN single point, with a search for lower electronic states, in the DFT code (114 atoms): 386 s on 16 vCPUs (AMD EPYC).", "RPBE single point, with a search for lower electronic states, in the DFT code, 5 runs (114 atoms): 17 to 26 s each on one H200.", "r²SCAN relaxation, 4 runs (114 to 115 atoms): 12 to 15 s each on one H200.", "r²SCAN relaxation (114 atoms): 14 s on one H100."]}